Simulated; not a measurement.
{"material": "F-43m SiGe(110) on Pnma Sr₃SiO(001)", "family": "junctions of semiconductors and insulators", "design": {"substrate": "Sr3SiO", "film": "SiGe", "fit": 1}, "method": "One abrupt interface between two stoichiometric slabs in vacuum, at 0 K, with the film strained to the substrate. Indices are on the axes of each space group's standard setting. Each crystal was relaxed beforehand in r²SCAN+rVV10 in VASP. The learned potential PET-MAD ranked its faces and endings, and with D3 chose the arrangement, and but for magnetic metals and some other magnets set the film's thinning and inner displacements and each slab's far face, which DFT holds as they are. r²SCAN+rVV10 in our DFT code (PAW, 480 eV, dipole correction) relaxed up to 6 Å on each side of the interface, and the same atoms of each slab alone, for up to three pairs of endings. The values are those of the pair with the highest work of separation less the cost of its two cuts, which is the potential's less what the bare slabs gain in DFT. Band edges are those of the unstrained bulk crystals in HSE06, plus any spin–orbit shift from r²SCAN in VASP, lined up by the atoms' potentials in each slab's middle, and followed to the interface along any field there.", "check_against_measurements": {"summary": "The valence offsets were compared with published measurements on 103 pairs, whatever face was measured, and the conduction offsets on 40, many of them derived from measured gaps. They were 0.91 and 0.93 eV off (root mean square). Half of the valence offsets were within 0.38 eV, but 19 missed by over 1 eV, and the worst by 3.9 eV. Sorted afterwards, those with a face that is said to be made neutral by a partly filled plane, or with a warning of a field, did no better than predicting no change, and those with a gap of over 6 eV were about 1.2 eV off. The work and the dipole are unchecked. About a fifth of the library was added after this comparison: most of its magnets, ordered alloys and semimetals, every crystal of over 24 atoms, and those with Pr, Nd or a noble gas.", "properties": {"valence offset": {"bar": "missed, with a mean error in a change of 0.92 eV, against a bar of 0.35 and 1.76 for predicting no change", "least_change_taken_as_resolved": "0.95 eV"}, "conduction offset": {"bar": "missed, with a mean error in a change of 0.70 eV, against a bar of 0.35 and 1.42 for predicting no change", "least_change_taken_as_resolved": "0.95 eV"}}}, "known_limit": "Our DFT code often warns that a k-mesh, which is shifted off Γ, lacks the crystal's symmetry. For 107 bulk crystals with that warning, the HSE06 gaps were within 0.1 eV of VASP's. Its effect on the slabs is untested.", "warnings": ["Nothing tests how far the two crystals would react in time, or whether this interface could be grown. Other faces, endings or oxygen contents can give very different values."], "caution": "Some of these results are doubtful; see the notes after them.", "substrate": {"formula": "Sr3SiO", "space_group": "Pnma", "lattice_lengths_A": [7.107, 10.057, 7.12], "face": "(001)", "cells_in_the_ending": 1, "outer_planes_before_relaxing": "Sr, Sr at 0.4 Å, Sr at 1.6 Å, Si₂O₂ at 2.0 Å (the cut goes through a plane of Sr₂, and leaves it partly filled, with Sr)", "on_the_relaxed_bare_face": "each element's outermost atom lies at a depth of 0.0 Å for Sr, 1.3 Å for O and 1.5 Å for Si", "hse06_gap_eV": 0.68, "r2scan_rvv10_gap_without_spin_orbit_coupling_eV": 0.47, "spin_orbit_coupling_included": true, "bare_ionisation_energy_eV": 2.1, "bare_electron_affinity_eV": 1.42}, "film": {"formula": "SiGe", "space_group": "F-43m", "lattice_lengths_A": [5.53, 5.53, 5.53], "face": "(110)", "cells_in_the_ending": 1, "outer_planes_before_relaxing": "SiGe, SiGe at 2.0 Å", "on_the_relaxed_bare_face": "each element's outermost atom lies at a depth of 0.0 Å for Ge and 0.7 Å for Si", "note": "The lattice lengths are the unstrained crystal's, and the bare levels the strained film's.", "hse06_gap_eV": 1.01, "r2scan_rvv10_gap_without_spin_orbit_coupling_eV": 0.72, "spin_orbit_coupling_included": true, "bare_ionisation_energy_eV": 5.36, "bare_electron_affinity_eV": 4.35}, "fit": "3 cells of SiGe(110) on 1 of Sr₃SiO(001), with [1-1-2] along [100], in 71.5 Å² and 148 atoms; the film is strained by +5.0% and +4.9% in the plane and −2.3% along its normal", "values": {"valence_offset_eV": -0.52, "conduction_offset_eV": -0.19, "work_of_separation_J_per_m2": 1.51, "shortest_distance_across_A": 2.23, "interface_dipole_eV": 2.74, "alignment": "staggered (type II), with the lower conduction edge in SiGe and the higher valence edge in Sr₃SiO"}, "standard_errors": {"work_of_separation_J_per_m2": 0.04, "valence_offset_eV": 0.02, "conduction_offset_eV": 0.02, "interface_dipole_eV": 0.02, "shortest_distance_across_A": 0.11}, "definitions": {"valence_offset_eV": "The film's valence edge less the substrate's.", "conduction_offset_eV": "The film's conduction edge less the substrate's.", "work_of_separation_J_per_m2": "The energy to part the interface into two relaxed slabs, with the film still strained.", "shortest_distance_across_A": "The shortest distance between an atom of the substrate and one of the film.", "interface_dipole_eV": "How far joining raises the film's levels against the substrate's, from where a common vacuum level puts them.", "standard_errors": "Rough allowances for tied endings, a field in a slab, charge in r²SCAN's bands or a semimetal's gap on the k-mesh. They aren't statistical, and leave out the method's own error."}, "search": ["the learned potential PET-MAD, with D3's dispersion, relaxed 48 placings of 2 pairs of endings, and has a work of separation of 1.63 J/m² for this one", "Sr₃SiO ends, before relaxing and in one cell of its face, in Sr, Sr at 0.4 Å, Sr at 1.6 Å, Si₂O₂ at 2.0 Å (the cut goes through a plane of Sr₂, and leaves it partly filled, with Sr)", "SiGe ends, before relaxing and in one cell of its face, in SiGe, SiGe at 2.0 Å", "the far face of SiGe, away from the interface, is capped with hydrogen, which the count of atoms includes"], "other_endings": ["in the same DFT with Sr₃SiO ending in Sr₂, Sr at 1.2 Å, Si₂O₂ at 1.6 Å, Sr at 2.0 Å, which ranks 0.02 J/m² behind: valence offset −0.55 eV, conduction offset −0.23 eV, dipole +2.70 eV and work of separation 1.44 J/m², with a bare ionisation energy of 2.11 eV for Sr₃SiO and Si–Si nearest across (its joined cell's furthest atom, of Si, moved 1.36 Å; less sure, for a rearranged joined cell)", "another pair of endings ties with the first, in this ranking or in the potential's alone, so its values could have come first"], "bonding": "shortest distance across 2.23 Å (Si–Si, the film's atom first); contacts within 1.17 times their covalent radii and 0.7 Å of both atoms' shortest: Si–Si 2.8 per nm² at 2.23–2.48 Å, Si–Sr 7.0 per nm² at 3.10–3.32 Å, Ge–Sr 8.4 per nm² at 3.11–3.41 Å", "structure": {"cell_A": [[7.107, 0.0, 0.0], [0.0, 10.057, 0.0], [0.0, 0.0, 61.44]], "symbols": "Sr Sr Sr Si O O Si Sr Sr Sr Sr Sr Sr Si O O Si Sr Sr Sr Sr Sr Sr Si O O Si Sr Sr Sr Sr Sr Sr Si O O Si Sr Sr Sr Sr Sr Sr Si O O Si Sr Sr Sr Sr Sr Sr Si O O Si Sr Sr Sr Sr Sr Sr Si O O Si Sr Sr Sr Ge Si Ge Si Ge Si Ge Si Ge Si Ge Si Ge Si Ge Si Ge Si Ge Si Ge Si Ge Si H H Ge Si Ge Si Ge Si Ge Si Ge Si Ge Si Ge Si Ge Si Ge Si Ge Si Ge Si Ge Si H H Ge Si Ge Si Ge Si Ge Si Ge Si Ge Si Ge Si Ge Si Ge Si Ge Si Ge Si Ge Si H H", "substrate_atoms": 70, "positions_from_the_learned_potential_A": [[0.96, 10.0, 6.79], [6.0, 5.07, 6.84], [3.59, 2.46, 7.74], [7.08, 7.53, 8.28], [3.12, 0.03, 8.02], [3.87, 4.97, 8.09], [7.03, 2.49, 8.33], [3.55, 7.57, 8.17], [1.79, 0.27, 10.01], [1.69, 4.86, 9.61], [5.3, 0.15, 9.87], [5.16, 4.79, 10.17], [7.07, 7.52, 11.36], [3.5, 2.48, 11.67], [7.1, 10.04, 11.73], [0.04, 5.03, 11.72], [3.63, 7.55, 11.63], [0.04, 2.51, 12.08], [1.95, 9.77, 13.28], [1.95, 5.32, 13.28], [5.51, 9.77, 13.64], [5.51, 5.32, 13.64], [3.6, 2.51, 14.85], [0.12, 7.54, 15.22], [3.55, 0.0, 15.24], [3.55, 5.03, 15.24], [6.99, 2.51, 15.27], [3.51, 7.54, 15.64], [1.6, 0.29, 16.84], [1.6, 4.74, 16.84], [5.15, 0.29, 17.2], [5.15, 4.74, 17.2], [7.06, 7.54, 18.41], [3.44, 2.51, 18.78], [0.0, 0.0, 18.8], [0.0, 5.03, 18.8], [3.67, 7.54, 18.83], [0.04, 2.51, 19.2], [1.95, 9.77, 20.41], [1.95, 5.32, 20.41], [5.51, 9.77, 20.76], [5.51, 5.32, 20.76], [3.6, 2.51, 21.97], [0.12, 7.54, 22.34], [3.55, 0.0, 22.36], [3.55, 5.03, 22.36], [6.99, 2.51, 22.39], [3.51, 7.54, 22.76], [1.6, 0.29, 23.97], [1.6, 4.74, 23.97], [5.15, 0.29, 24.32], [5.15, 4.74, 24.32], [7.06, 7.54, 25.53], [3.43, 2.51, 25.87], [0.01, 0.05, 25.84], [7.11, 5.02, 25.93], [3.73, 7.52, 25.85], [0.06, 2.58, 26.35], [2.04, 9.8, 27.42], [2.01, 5.32, 27.56], [5.5, 9.82, 27.73], [5.53, 5.26, 28.22], [3.66, 2.32, 29.24], [0.27, 7.76, 29.0], [3.64, 9.99, 29.07], [3.46, 5.01, 29.37], [7.1, 2.74, 29.53], [3.7, 7.76, 30.0], [2.21, 4.57, 31.37], [0.01, 0.19, 31.33], [5.48, 8.87, 53.33], [5.38, 6.43, 53.34], [1.9, 8.89, 51.49], [4.22, 9.77, 51.49], [5.44, 8.9, 49.58], [0.67, 9.76, 49.59], [1.89, 8.9, 47.67], [4.22, 9.76, 47.67], [5.44, 8.9, 45.76], [0.67, 9.76, 45.76], [4.26, 2.19, 43.85], [4.22, 9.76, 43.85], [5.44, 8.9, 41.94], [0.67, 9.76, 41.94], [1.89, 8.9, 40.03], [4.22, 9.76, 40.03], [5.44, 8.9, 38.12], [0.67, 9.76, 38.12], [1.92, 8.9, 36.27], [4.24, 9.78, 36.22], [5.45, 8.86, 34.35], [0.72, 9.62, 34.32], [2.07, 8.09, 32.85], [4.19, 9.62, 32.43], [4.84, 9.33, 54.65], [6.0, 5.99, 54.63], [3.11, 5.52, 53.33], [3.01, 3.08, 53.34], [6.63, 5.54, 51.49], [1.85, 6.41, 51.49], [3.07, 5.55, 49.58], [5.41, 6.41, 49.59], [6.63, 5.54, 47.67], [1.85, 6.41, 47.67], [3.07, 5.54, 45.76], [5.41, 6.41, 45.76], [1.89, 8.9, 43.85], [1.85, 6.41, 43.85], [3.07, 5.54, 41.94], [5.41, 6.41, 41.94], [6.63, 5.54, 40.03], [1.85, 6.41, 40.03], [3.07, 5.54, 38.12], [5.41, 6.41, 38.12], [6.62, 5.51, 36.19], [1.82, 6.42, 36.26], [3.02, 5.78, 34.3], [5.38, 6.4, 34.31], [5.88, 5.63, 32.07], [0.4, 7.13, 31.16], [2.47, 5.97, 54.65], [3.63, 2.64, 54.63], [0.74, 2.17, 53.33], [0.64, 9.78, 53.34], [4.27, 2.19, 51.49], [6.59, 3.06, 51.49], [0.7, 2.2, 49.58], [3.04, 3.05, 49.59], [4.26, 2.19, 47.67], [6.59, 3.06, 47.67], [0.71, 2.19, 45.76], [3.04, 3.06, 45.76], [6.63, 5.54, 43.85], [6.59, 3.06, 43.85], [0.71, 2.19, 41.94], [3.04, 3.06, 41.94], [4.26, 2.19, 40.03], [6.59, 3.06, 40.03], [0.71, 2.19, 38.12], [3.04, 3.06, 38.12], [4.24, 2.22, 36.18], [6.62, 3.01, 36.1], [0.67, 2.19, 34.04], [3.01, 3.11, 34.26], [4.03, 2.08, 32.32], [6.25, 3.19, 31.78], [0.1, 2.62, 54.65], [1.26, 9.34, 54.63]], "relaxed_positions_A": [[0.96, 10.0, 6.79], [6.0, 5.07, 6.84], [3.59, 2.46, 7.74], [7.08, 7.53, 8.28], [3.12, 0.03, 8.02], [3.87, 4.97, 8.09], [7.03, 2.49, 8.33], [3.55, 7.57, 8.17], [1.79, 0.27, 10.01], [1.69, 4.86, 9.61], [5.3, 0.15, 9.87], [5.16, 4.79, 10.17], [7.07, 7.52, 11.36], [3.5, 2.48, 11.67], [7.1, 10.04, 11.73], [0.04, 5.03, 11.72], [3.63, 7.55, 11.63], [0.04, 2.51, 12.08], [1.95, 9.77, 13.28], [1.95, 5.32, 13.28], [5.51, 9.77, 13.64], [5.51, 5.32, 13.64], [3.6, 2.51, 14.85], [0.12, 7.54, 15.22], [3.55, 0.0, 15.24], [3.55, 5.03, 15.24], [6.99, 2.51, 15.27], [3.51, 7.54, 15.64], [1.6, 0.29, 16.84], [1.6, 4.74, 16.84], [5.15, 0.29, 17.2], [5.15, 4.74, 17.2], [7.06, 7.54, 18.41], [3.44, 2.51, 18.78], [0.0, 0.0, 18.8], [0.0, 5.03, 18.8], [3.67, 7.54, 18.83], [0.04, 2.51, 19.2], [1.95, 9.77, 20.41], [1.95, 5.32, 20.41], [5.51, 9.77, 20.76], [5.51, 5.32, 20.76], [3.6, 2.51, 21.97], [0.12, 7.54, 22.34], [3.55, 0.0, 22.36], [3.55, 5.03, 22.36], [6.99, 2.51, 22.39], [3.51, 7.54, 22.76], [1.6, 0.29, 23.97], [1.6, 4.74, 23.97], [5.15, 0.29, 24.32], [5.15, 4.74, 24.32], [7.06, 7.54, 25.53], [3.44, 2.52, 25.91], [-0.0, 0.05, 25.85], [7.1, 5.01, 25.93], [3.68, 7.52, 25.89], [0.03, 2.57, 26.3], [2.05, 9.84, 27.4], [2.0, 5.25, 27.56], [5.53, 9.83, 27.76], [5.51, 5.25, 28.19], [3.68, 2.32, 29.24], [0.33, 7.75, 29.04], [3.65, 9.98, 29.05], [3.46, 5.02, 29.38], [7.13, 2.74, 29.55], [3.69, 7.75, 29.95], [2.24, 4.54, 31.37], [0.22, 0.21, 31.32], [5.46, 8.9, 53.34], [5.35, 6.46, 53.36], [1.87, 8.92, 51.51], [4.19, 9.79, 51.51], [5.42, 8.93, 49.6], [0.65, 9.78, 49.6], [1.87, 8.92, 47.69], [4.2, 9.79, 47.69], [5.42, 8.92, 45.78], [0.65, 9.79, 45.78], [4.24, 2.22, 43.87], [4.2, 9.79, 43.87], [5.42, 8.92, 41.96], [0.65, 9.79, 41.96], [1.87, 8.92, 40.05], [4.2, 9.79, 40.05], [5.42, 8.92, 38.14], [0.65, 9.79, 38.14], [1.9, 8.92, 36.29], [4.23, 9.8, 36.22], [5.42, 8.87, 34.34], [0.7, 9.61, 34.33], [2.1, 8.05, 32.85], [4.25, 9.61, 32.37], [4.81, 9.35, 54.67], [5.98, 6.01, 54.64], [3.09, 5.54, 53.34], [2.98, 3.1, 53.36], [6.61, 5.57, 51.51], [1.82, 6.44, 51.51], [3.05, 5.57, 49.6], [5.38, 6.43, 49.6], [6.6, 5.57, 47.69], [1.83, 6.43, 47.69], [3.05, 5.57, 45.78], [5.38, 6.43, 45.78], [1.87, 8.92, 43.87], [1.83, 6.43, 43.87], [3.05, 5.57, 41.96], [5.38, 6.43, 41.96], [6.6, 5.57, 40.05], [1.83, 6.43, 40.05], [3.05, 5.57, 38.14], [5.38, 6.43, 38.14], [6.59, 5.54, 36.22], [1.79, 6.45, 36.29], [3.03, 5.8, 34.36], [5.39, 6.42, 34.31], [5.83, 5.58, 32.06], [0.4, 7.07, 31.16], [2.45, 6.0, 54.67], [3.61, 2.66, 54.64], [0.72, 2.19, 53.34], [0.62, 9.81, 53.36], [4.24, 2.21, 51.51], [6.56, 3.09, 51.51], [0.68, 2.22, 49.6], [3.02, 3.08, 49.6], [4.24, 2.22, 47.69], [6.57, 3.08, 47.69], [0.68, 2.22, 45.78], [3.01, 3.08, 45.78], [6.6, 5.57, 43.87], [6.57, 3.08, 43.87], [0.68, 2.22, 41.96], [3.01, 3.08, 41.96], [4.24, 2.22, 40.05], [6.57, 3.08, 40.05], [0.68, 2.22, 38.14], [3.01, 3.08, 38.14], [4.22, 2.26, 36.2], [6.6, 3.03, 36.11], [0.65, 2.23, 34.03], [3.0, 3.11, 34.26], [4.0, 2.05, 32.32], [6.26, 3.14, 31.83], [0.08, 2.65, 54.67], [1.24, 9.37, 54.64]], "largest_force_eV_per_A": 0.045}, "notes_on_the_results": {"warnings": ["Sr₃SiO's bare levels, and so the dipole, are those of its partly filled plane, and may be far from a real surface's. So may the line-up, where the crystals hardly bond.", "The joined cell has rearranged, moving an atom of Sr in Sr₃SiO by 2.2 Å and an atom of Si in SiGe by 2.0 Å, and another search could end elsewhere.", "The crystals have begun to react or mix, and the values include that. These atoms have lost at least half of their shortest bonds to their own crystal, and are bonded to the other: 1 Sr of Sr₃SiO (from O to Si).", "Alone, the slab of Sr₃SiO has rearranged, moving an atom of Sr by 3.3 Å. Its bare levels are that slab's, and the work is measured against it."]}, "run_times": ["structure search with the learned potential PET-MAD and D3 (148 atoms): 346 s on 16 vCPUs (Intel Xeon).", "r²SCAN+rVV10 potentials and edges of a bulk crystal in our DFT code, 2 runs (2 to 20 atoms): 3 to 8 s each on 16 vCPUs (AMD EPYC).", "HSE06 band edges of a bulk crystal in our DFT code (20 atoms): 11 s on 60 vCPUs (AMD EPYC).", "HSE06 band edges of a bulk crystal in our DFT code (2 atoms): 4 s on 16 vCPUs (AMD EPYC).", "r²SCAN+rVV10 relaxation of a slab in our DFT code, 5 runs (70 to 148 atoms): 63 to 379 s each on 16 vCPUs (AMD EPYC, Intel Xeon).", "r²SCAN+rVV10 single point of a slab in our DFT code, 5 runs (70 to 148 atoms): 39 to 230 s each on 16 vCPUs (AMD EPYC, Intel Xeon)."]}